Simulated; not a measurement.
{"series": "Ordered monolayers: R = octadecyl; Ge(111), with one H on each top Ge atom; 4.81 molecules per nm²", "what_changes": "the head", "about": "These values are gathered from the members' own records, and the series may have further members that aren't given here. A pair of members is compared in the methods that have both. The methods disagree on it if two put it in opposite orders, each by more than any stated margin, and it's otherwise too close to tell if one is within that margin. Signs are counted likewise. A percentage is null where the mean size is within the margin. Agreement between methods doesn't show that they're right.", "quantities": [{"quantity": "the energy of the equation, per molecule, in eV", "methods_and_checks": ["Plane-wave PAW DFT in VASP 6.6.1, at 0 K with no vibrations. rev-vdW-DF2 relaxed the structures, and r²SCAN+rVV10, optB88-vdW and BEEF-vdW are single points on those. These calculations missed our marks against measured monolayers, as their changes of work function are off by 69 to 87%, mostly too negative, and their energies are unchecked. A second, harder search of 55 random layers found a packing over 0.1 eV lower for 3 of them, by up to 0.3 eV (16%). It moved their changes of work function, which depend strongly on the packing, by about 0.14 eV (12%) on average, and by up to 1.6 eV."], "members": [{"member": "Ge–H* + R–CH=CH₂ → Ge–CH₂CH₂R*", "rev-vdW-DF2": -2.85, "r²SCAN+rVV10": -2.98, "optB88-vdW": -3.51, "BEEF-vdW": -2.24}, {"member": "Ge–H* + R–C≡CH → Ge–CH=CHR*", "rev-vdW-DF2": -3.47, "r²SCAN+rVV10": -3.59, "optB88-vdW": -4.12, "BEEF-vdW": -2.94}], "agreement": {"margin": 0.1, "all methods": {"on_each_member's_sign": {"agree": 2, "disagree": 0}, "on_each_pair's_order": {"agree": 1, "disagree": 0}}, "r²SCAN+rVV10 against rev-vdW-DF2": {"on_each_member's_sign": {"agree": 2, "disagree": 0}, "on_each_pair's_order": {"agree": 1, "disagree": 0}, "mean_difference": -0.125, "mean_absolute_difference_as_percent_of_the_mean_size": 4.0, "mean_absolute_difference_in_changes_between_members_as_percent_of_their_mean_size": 1.6}, "optB88-vdW against rev-vdW-DF2": {"on_each_member's_sign": {"agree": 2, "disagree": 0}, "on_each_pair's_order": {"agree": 1, "disagree": 0}, "mean_difference": -0.655, "mean_absolute_difference_as_percent_of_the_mean_size": 20.7, "mean_absolute_difference_in_changes_between_members_as_percent_of_their_mean_size": 1.6}, "BEEF-vdW against rev-vdW-DF2": {"on_each_member's_sign": {"agree": 2, "disagree": 0}, "on_each_pair's_order": {"agree": 1, "disagree": 0}, "mean_difference": 0.57, "mean_absolute_difference_as_percent_of_the_mean_size": 18.0, "mean_absolute_difference_in_changes_between_members_as_percent_of_their_mean_size": 12.9}}}, {"quantity": "the change of work function, in eV", "methods_and_checks": ["Plane-wave PAW DFT in VASP 6.6.1, at 0 K with no vibrations. rev-vdW-DF2 relaxed the structures, and r²SCAN+rVV10, optB88-vdW and BEEF-vdW are single points on those. These calculations missed our marks against measured monolayers, as their changes of work function are off by 69 to 87%, mostly too negative, and their energies are unchecked. A second, harder search of 55 random layers found a packing over 0.1 eV lower for 3 of them, by up to 0.3 eV (16%). It moved their changes of work function, which depend strongly on the packing, by about 0.14 eV (12%) on average, and by up to 1.6 eV."], "members": [{"member": "Ge–H* + R–CH=CH₂ → Ge–CH₂CH₂R*", "rev-vdW-DF2": -0.9, "r²SCAN+rVV10": -0.9, "optB88-vdW": -0.91, "BEEF-vdW": -0.92}, {"member": "Ge–H* + R–C≡CH → Ge–CH=CHR*", "rev-vdW-DF2": -1.09, "r²SCAN+rVV10": -1.11, "optB88-vdW": -1.09, "BEEF-vdW": -1.09}], "agreement": {"margin": 0.3, "all methods": {"on_each_member's_sign": {"agree": 2, "disagree": 0}, "on_each_pair's_order": {"agree": 0, "disagree": 0, "too_close_to_tell": 1}}, "r²SCAN+rVV10 against rev-vdW-DF2": {"on_each_member's_sign": {"agree": 2, "disagree": 0}, "on_each_pair's_order": {"agree": 0, "disagree": 0, "too_close_to_tell": 1}, "mean_difference": -0.01, "mean_absolute_difference_as_percent_of_the_mean_size": 1.0, "mean_absolute_difference_in_changes_between_members_as_percent_of_their_mean_size": null}, "optB88-vdW against rev-vdW-DF2": {"on_each_member's_sign": {"agree": 2, "disagree": 0}, "on_each_pair's_order": {"agree": 0, "disagree": 0, "too_close_to_tell": 1}, "mean_difference": -0.005, "mean_absolute_difference_as_percent_of_the_mean_size": 0.5, "mean_absolute_difference_in_changes_between_members_as_percent_of_their_mean_size": null}, "BEEF-vdW against rev-vdW-DF2": {"on_each_member's_sign": {"agree": 2, "disagree": 0}, "on_each_pair's_order": {"agree": 0, "disagree": 0, "too_close_to_tell": 1}, "mean_difference": -0.01, "mean_absolute_difference_as_percent_of_the_mean_size": 1.0, "mean_absolute_difference_in_changes_between_members_as_percent_of_their_mean_size": null}}}]}